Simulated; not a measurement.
{"interface": "coincidence interface of Mo(110) with N-terminated WC-type TaN(0001)", "series": ["Clean interfaces of Mo(110) with liners and caps", "Clean interfaces of conductors with N-terminated WC-type TaN(0001)"], "method": "Plane-wave PAW r²SCAN in our DFT code, at 0 K, with a smooth cutoff centred on 510 eV. The cell is a superlattice of 187 atoms and 105 Å², with no vacuum. The wire, Mo, has its own lattice, and its partner is strained to fit. The atoms and the period were relaxed with 3×2 k-points in the plane and 0.25 eV of Gaussian smearing. The works are from single points with 6×3 k-points and 0.2 eV, extrapolated to no smearing, each with a search for lower electronic states, magnetic ones included. The superlattice's k-points are staggered along z on purpose, for which our DFT code can warn of an asymmetric mesh. A parted cell has 13 Å of vacuum and a dipole correction, and was shaken and relaxed, with the atoms at the superlattice's second interface held. No reconstruction of a bare face was searched for. r²SCAN+rVV10, PBEsol and RPBE are single points on those structures, scaled to their own volumes of Mo.", "search": "The learned potentials PET-MAD-XS and PET-MAD proposed forms of a slab, in two independent searches. They made 55 relaxations and 96 short anneals, over translations of one crystal and over the number of Mo atoms at the interface. DFT's low forms then had 4 anneals of 20 ps on another learned potential. The orientation and the partner's termination were chosen, and not searched. The interface was kept sharp, so mixing and reaction weren't tried. r²SCAN relaxed 4 of the forms. The lowest (on the finer mesh, where several were close), or a more symmetric one within 0.03 eV of it, was closed into the superlattice, whose second interface is as cut. That was relaxed again when shaken, and with the potential's likeliest vacancies and extra Mo atoms. Nothing there was over 0.05 eV lower.", "known_errors": "On the same structures of nine interfaces with small repeats and no magnetic metal, two of them with compound wires, VASP's r²SCAN (with rVV10 for one), on other k-points, gave works of separation within 0.05 J/m², and within 1.4%, of our DFT code's. In 12 interfaces with elemental wires that were drawn at random, and in five on SiO2, further anneals of twice the length, from another seed, found no form over 0.05 eV lower. No conductor's thickness was tested. A real liner is often amorphous, off its formula, oxidised or mixed with the wire, and a small cell has no widely spaced misfit dislocations.", "lab_check": "This sort missed its lab check, of works of adhesion. Differences between pairs were off by 1.35 J/m², or 143% of their measured size. Ours was the weakest of the one to three interfaces that we calculated for a pair. Those are at 0 K, and their bare faces can be far more reactive than real ones, while most measurements were made hot.", "doubts": ["Some of these results are doubtful; see the notes after them."], "works": {"about": "The work of adhesion parts the two materials, and leaves a perfect face of Mo, for which any atoms come from or go to its bulk. Where the interface had moved the partner's atoms far, its face was also relaxed as cut, and the lower one counts. The work of separation leaves each face with the atoms that it had at the interface, in the nearest minimum, which needn't be their lowest. The last work parts the wire itself, and leaves its 14 nearest atoms in the cell on the partner, in the nearest minimum.", "work_of_separation_J_m2": {"r²SCAN": 5.68, "r²SCAN+rVV10": 6.5, "PBEsol": 6.11, "RPBE": 4.54}, "work_of_parting_within_the_wire_J_m2": {"r²SCAN": 5.94, "r²SCAN+rVV10": 6.61, "PBEsol": 6.15, "RPBE": 5.21}, "weaker_cut_by_the_works_of_separation_and_of_parting": {"between the materials": ["r²SCAN", "r²SCAN+rVV10", "RPBE"]}}, "r²SCAN": {"surface_cells_of_wire_and_partner": [15, 14], "angle_between_their_shortest_lattice_vectors_deg": 0.4, "wire_strain_percent": 0, "partner_principal_strains_percent": [1.4, -0.7], "wire_thickness_A": 12.6, "partner_thickness_A": 10.1, "wire_atoms_in_a_full_layer": 15, "wire_atoms_added_at_the_interface": -1, "wires_outer_layers": [{"atoms": 14, "spacing_from_the_partners_first_layer_A": 1.42}], "pairs_across_the_interface": {"Mo-N": {"shortest_A": 2.14, "within_2.7_A": {"pairs_per_nm2": 39.9, "mean_A": 2.22}}, "Mo-Ta": {"shortest_A": 2.81, "within_3.89_A": {"pairs_per_nm2": 13.3, "mean_A": 2.83}}}, "layers": {"the wire's first layer": {"Mo": {"atoms": 14, "bader_charge_e": 0.7, "range_of_heights_A": 0.04}}, "the partner's first layer": {"N": {"atoms": 14, "bader_charge_e": -1.55, "range_of_heights_A": 0.06}}, "the wire's middle": {"Mo": {"atoms": 30, "bader_charge_e": 0.0}}, "the partner's middle": {"N": {"atoms": 28, "bader_charge_e": -1.67}, "Ta": {"atoms": 14, "bader_charge_e": 1.67}}}, "work_functions_of_the_bare_faces_eV": {"wire": 4.58, "partner, as strained": 6.41}, "with_more_or_fewer_of_the_wires_atoms": {"about": "These are on the relaxations' mesh, with atoms taken from or given to bulk Mo. The search's slabs have only about 8 Å of the wire, with a free face, and could slide and rebuild. The defects began in the wire's first two layers, and were relaxed with the period and the second interface held, so the two can differ.", "lowest_formation_energy_found_in_the_superlattice_eV": {"vacancy": 1.92, "extra atom": 1.72}, "lowest_slab_found_by_atoms_added_eV": {"-2": 2.97, "-1": 0.0, "0": 1.85}}}, "structure": {"about": "The superlattice's repeat, relaxed in r²SCAN, in Å. The interface is at z = 11.35, with the wire below it, and x is the wire's [-111].", "cell": [[0.0, -7.718, 0.0], [13.643, 0.0, 0.0], [0.611, 1.803, 22.695]], "atoms": ["Mo 9.457 -1.108 1.599", "Mo 7.634 -3.661 1.602", "Mo 8.550 -6.236 1.606", "Mo 10.370 -3.711 1.609", "Mo 5.787 -6.238 1.621", "Mo 6.723 -1.089 1.625", "Mo 11.269 -6.318 1.629", "Mo 12.182 -1.213 1.639", "Mo 4.861 -3.692 1.652", "Mo 13.085 -3.810 1.677", "Mo 1.224 -1.247 1.734", "Mo 3.964 -1.141 1.734", "Mo 2.144 -3.791 1.745", "Mo 0.321 -6.403 1.756", "Mo 3.052 -6.325 1.761", "Mo 9.434 -4.968 3.855", "Mo 8.529 -2.392 3.863", "Mo 7.617 0.182 3.864", "Mo 10.342 0.166 3.869", "Mo 6.709 -4.972 3.876", "Mo 11.246 -2.414 3.886", "Mo 5.805 -2.421 3.892", "Mo 12.151 -4.993 3.914", "Mo 4.896 0.134 3.925", "Mo 13.062 0.135 3.933", "Mo 3.987 -5.027 3.937", "Mo 0.330 -2.447 3.944", "Mo 3.075 -2.458 3.954", "Mo 1.237 -5.025 3.974", "Mo 2.159 0.114 3.975", "Mo 7.615 -3.726 6.073", "Mo 8.522 -6.286 6.078", "Mo 9.433 -1.129 6.094", "Mo 6.713 -1.162 6.100", "Mo 10.347 -3.691 6.100", "Mo 11.250 -6.261 6.108", "Mo 5.808 -6.315 6.129", "Mo 12.153 -1.116 6.136", "Mo 4.895 -3.749 6.142", "Mo 3.982 -1.179 6.150", "Mo 13.058 -3.693 6.163", "Mo 3.066 -6.318 6.163", "Mo 2.152 -3.736 6.171", "Mo 1.237 -1.151 6.177", "Mo 0.326 -6.280 6.177", "Mo 9.453 -4.938 8.281", "Mo 8.525 -2.433 8.306", "Mo 10.354 0.255 8.328", "Mo 5.787 -2.536 8.339", "Mo 4.880 0.032 8.345", "Mo 7.607 0.082 8.357", "Mo 3.983 -5.110 8.363", "Mo 6.701 -5.094 8.366", "Mo 11.253 -2.307 8.378", "Mo 3.087 -2.524 8.388", "Mo 12.168 -4.895 8.404", "Mo 2.186 0.075 8.410", "Mo 13.085 0.211 8.418", "Mo 1.276 -5.029 8.421", "Mo 0.360 -2.409 8.423", "Mo 11.206 -5.926 10.613", "Mo 12.183 -0.921 10.619", "Mo 13.151 -3.610 10.629", "Mo 8.301 -5.168 10.630", "Mo 10.232 -3.157 10.631", "Mo 9.278 -0.332 10.636", "Mo 7.288 -2.332 10.640", "Mo 0.471 -6.293 10.641", "Mo 4.336 -1.705 10.646", "Mo 3.371 -6.683 10.647", "Mo 1.432 -1.267 10.648", "Mo 5.304 -4.473 10.649", "Mo 2.399 -3.968 10.649", "Mo 6.288 0.463 10.651", "N 9.531 -6.321 12.014", "N 10.528 -1.384 12.023", "N 8.534 -3.513 12.037", "N 11.510 -4.133 12.038", "N 12.485 0.845 12.052", "N 7.549 -0.714 12.057", "N 13.459 -1.885 12.065", "N 6.575 -5.647 12.070", "N 0.787 -4.608 12.072", "N 1.757 0.388 12.074", "N 5.609 -2.872 12.074", "N 2.724 -2.339 12.074", "N 4.647 -0.110 12.075", "N 3.686 -5.078 12.075", "Ta 10.181 -2.991 13.446", "Ta 9.205 -0.221 13.446", "Ta 11.159 -5.749 13.446", "Ta 8.225 -5.162 13.450", "Ta 12.138 -0.780 13.454", "Ta 7.248 -2.385 13.461", "Ta 13.114 -3.523 13.464", "Ta 6.274 0.388 13.470", "Ta 0.444 -6.262 13.473", "Ta 5.302 -4.564 13.479", "Ta 1.417 -1.284 13.481", "Ta 4.330 -1.806 13.484", "Ta 3.359 0.947 13.487", "Ta 2.388 -4.025 13.487", "N 9.534 -6.276 14.883", "N 10.511 -1.319 14.884", "N 11.487 -4.073 14.889", "N 8.557 -3.511 14.891", "N 12.463 0.895 14.897", "N 7.582 -0.744 14.900", "N 13.439 -1.853 14.911", "N 6.606 -5.694 14.912", "N 0.770 -4.599 14.924", "N 5.630 -2.930 14.924", "N 4.655 -0.170 14.932", "N 1.741 0.370 14.932", "N 3.682 -5.130 14.938", "N 2.712 -2.379 14.939", "Ta 9.210 -0.210 16.321", "Ta 10.184 -2.966 16.323", "Ta 11.159 -5.718 16.326", "Ta 8.235 -5.167 16.328", "Ta 12.134 -0.751 16.334", "Ta 7.259 -2.405 16.342", "Ta 13.108 -3.499 16.347", "Ta 6.283 0.358 16.352", "Ta 0.439 -6.248 16.361", "Ta 5.308 -4.596 16.369", "Ta 1.413 -1.282 16.378", "Ta 4.333 -1.836 16.382", "Ta 3.359 0.924 16.388", "Ta 2.386 -4.036 16.393", "N 9.542 -6.279 17.748", "N 10.511 -1.314 17.751", "N 8.569 -3.522 17.755", "N 7.598 -0.762 17.757", "N 11.479 -4.060 17.761", "N 6.620 -5.712 17.768", "N 12.452 0.915 17.771", "N 13.426 -1.828 17.788", "N 5.640 -2.949 17.790", "N 4.659 -0.190 17.804", "N 0.758 -4.574 17.807", "N 1.729 0.385 17.819", "N 3.683 -5.143 17.828", "N 2.702 -2.381 17.839", "Ta 9.222 -0.230 19.194", "Ta 8.263 -5.191 19.199", "Ta 10.176 -2.979 19.202", "Ta 11.140 -5.716 19.205", "Ta 12.103 -0.732 19.209", "Ta 13.065 -3.463 19.222", "Ta 7.300 -2.426 19.223", "Ta 6.332 0.340 19.226", "Ta 14.039 1.516 19.241", "Ta 5.347 -4.606 19.259", "Ta 1.381 -1.241 19.276", "Ta 4.355 -1.844 19.284", "Ta 3.371 0.920 19.300", "Ta 2.375 -4.014 19.316", "N 6.694 -5.722 20.497", "N 4.774 -0.207 20.513", "N 7.656 -0.773 20.514", "N 5.733 -2.947 20.520", "N 3.770 -5.154 20.580", "N 8.599 -3.580 20.580", "N 9.553 1.382 20.596", "N 10.496 -1.345 20.606", "N 11.436 -4.072 20.614", "N 13.338 -1.775 20.621", "N 12.395 0.929 20.626", "N 0.638 -4.492 20.629", "N 1.609 0.483 20.637", "N 2.650 -2.311 20.696", "Mo 9.207 -0.424 22.051", "Mo 10.143 -3.084 22.053", "Mo 11.090 -5.779 22.058", "Mo 12.030 -0.735 22.061", "Mo 8.243 -5.531 22.071", "Mo 12.907 -3.392 22.074", "Mo 13.854 1.659 22.099", "Mo 1.138 -0.994 22.143", "Mo 4.524 -3.179 22.160", "Mo 7.291 -3.041 22.176", "Mo 6.440 -0.479 22.205", "Mo 5.514 -5.688 22.219", "Mo 3.783 -0.598 22.222", "Mo 2.845 -5.925 22.237", "Mo 1.860 -3.539 22.285"]}, "notes_on_the_results": {"doubts": ["For the parted cell our DFT code warned of unconfirmed_nonmagnetic_state (in r²SCAN and r²SCAN+rVV10).", "For the parted cell with a perfect face our DFT code warned of unconfirmed_nonmagnetic_state (in r²SCAN and r²SCAN+rVV10)."]}, "run_times": ["search for the interface's forms with the learned potentials PET-MAD-XS and PET-MAD, 2 runs (158 atoms): 980 to 998 s each on 16 vCPUs (AMD EPYC).", "r²SCAN relaxation of a bulk crystal, in our DFT code, 2 runs (2 atoms): 7 to 16 s each on 8 vCPUs (AMD EPYC).", "r²SCAN relaxation, in our DFT code, 3 runs (156 to 158 atoms): 374 to 741 s each on 16 vCPUs (AMD EPYC).", "anneals by molecular dynamics, and relaxations with a learned potential, and not DFT (157 atoms): 415 s on one shared H100.", "r²SCAN relaxation, in our DFT code, 11 runs (157 to 188 atoms): 11 to 44 s each on one H200.", "search for the second interface's translation with the learned potential PET-MAD (187 atoms): 126 s on 8 vCPUs (AMD EPYC).", "search for vacancies and extra atoms with the learned potential PET-MAD (187 atoms): 252 s on 16 vCPUs (AMD EPYC).", "r²SCAN single point, in our DFT code, 4 runs (187 to 188 atoms): 85 to 281 s each on one H200.", "r²SCAN+rVV10 relaxation of a bulk crystal, in our DFT code (2 atoms): 8 s on 8 vCPUs (AMD EPYC).", "r²SCAN+rVV10 single point, in our DFT code, 4 runs (187 to 188 atoms): 75 to 277 s each on one H200.", "PBEsol relaxation of a bulk crystal, in our DFT code (2 atoms): 7 s on 8 vCPUs (AMD EPYC).", "PBEsol single point, in our DFT code, 4 runs (187 to 188 atoms): 41 to 70 s each on one H200.", "RPBE relaxation of a bulk crystal, in our DFT code (2 atoms): 9 s on 8 vCPUs (AMD EPYC).", "RPBE single point, in our DFT code, 4 runs (187 to 188 atoms): 44 to 77 s each on one H200."]}